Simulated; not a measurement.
{"material": "P6₃/mcm Ti₅Si₃(10-10) on P-4m2 InGaAs₂(100) [zincblende (110)]", "family": "metals on semiconductors and insulators", "design": {"substrate": "InGaAs2", "film": "Ti5Si3", "fit": 1}, "method": "One abrupt interface between two stoichiometric slabs in vacuum, at 0 K, with the film strained to the substrate. Indices are on the axes of each space group's standard setting. Each crystal was relaxed beforehand in r²SCAN+rVV10 in VASP. The learned potential PET-MAD ranked its faces and endings, and with D3 chose the arrangement, and but for magnetic metals and some other magnets set the film's thinning and inner displacements and each slab's far face, which DFT holds as they are. r²SCAN+rVV10 in our DFT code (PAW, 480 eV, dipole correction) relaxed up to 6 Å on each side of the interface, and the same atoms of each slab alone, for up to three pairs of endings. The values are those of the pair with the highest work of separation less the cost of its two cuts, which is the potential's less what the bare slabs gain in DFT. Band edges are those of the unstrained bulk crystals in HSE06, plus any spin–orbit shift from r²SCAN in VASP, lined up by the atoms' potentials in each slab's middle, and followed to the interface along any field there.", "check_against_measurements": {"summary": "The barriers were compared with published measurements on 249 pairs, whatever face was measured and with a pair's two barriers related by its measured gap, and were 0.45 eV off for electrons and 0.53 for holes (root mean square), with the largest misses on wide gaps. Their differences between two substrates under one metal beat predicting none, though for electrons only narrowly without the gaps of over 5 eV, but those between two metals on one substrate didn't: they were 0.44 eV off against 0.38, though 70% of those measured at 0.2 eV or more had the right sign. The works were compared with those of 62 pairs, mostly from liquid drops on ceramics or glass and then raised by 28% (the median by which the solid metals' calculated surface energies exceed their liquids' measured surface tensions), and were 0.76 J/m² too high on average, most of all on nitrides, SiC and diamond, and their differences were worse than predicting none (1.04 against 0.54 J/m²). The dipole is unchecked. Where two metals' barriers were calculated to differ by 0.65 eV or more, the measured difference was typically a third of that, so a ranking of metals is the calculation's, and may not hold in real contacts. The 25 electron barriers that were calculated at 0.6 eV or less, with 1.5 eV or more for holes, were 0.5 eV too low on average. About a fifth of the library was added after this comparison: most of its magnets, ordered alloys and semimetals, every crystal of over 24 atoms, and those with Pr, Nd or a noble gas. Eleven electron barriers with those metals, seven of them Cr's, were then 0.77 eV off, or 0.43 without Cr on BN, which was 2.2 eV too low. Three more were stopped unfinished.", "properties": {"electron barrier": {"bar": "missed, with an error in a change of substrate of 0.63 eV, against a bar of 0.40 and 1.31 for predicting no change", "least_change_taken_as_resolved": "0.65 eV"}, "hole barrier": {"bar": "missed, with an error in a change of substrate of 0.80 eV, against a bar of 0.40 and 1.71 for predicting no change", "least_change_taken_as_resolved": "0.8 eV"}}, "failed": {"a barrier's change between two metals on one substrate": "an error of 0.44 eV, against a bar of 0.40 and 0.38 for predicting no change", "work of separation": "an error in a change of 1.04 J/m², against a bar of 0.45 and 0.54 for predicting no change"}}, "known_limit": "Against measurements of liquid metals on crystals with a gap, this method's works of separation did worse than predicting no change. They are those of ideal, clean faces, and can be many times the measured ones, above all on diamond, SiC and nitrides.", "warnings": ["Under this face, InGaAs₂'s ordered cell has planes with unlike shares of In and Ga, where a random alloy's are alike. So its bare levels and the values belong to this ordering and ending, and needn't be the alloy's.", "InGaAs₂ is a small ordered cell, which stands for a crystal whose mixed atoms are usually disordered. Its gap and band edges may differ from a random one's by a few tenths of an eV.", "Nothing tests how far the two crystals would react in time, or whether this interface could be grown. Other faces, endings or oxygen contents can give very different values."], "caution": "Some of these results are doubtful; see the notes after them.", "substrate": {"formula": "InGaAs2", "space_group": "P-4m2", "lattice_lengths_A": [4.129, 4.129, 5.929], "face": "(100)", "cells_in_the_ending": 1, "outer_planes_before_relaxing": "InAs, GaAs at 2.1 Å", "on_the_relaxed_bare_face": "each element's outermost atom lies at a depth of 0.0 Å for As, 0.6 Å for In and 2.2 Å for Ga", "hse06_gap_eV": 0.56, "r2scan_rvv10_gap_without_spin_orbit_coupling_eV": 0.33, "spin_orbit_coupling_included": true, "bare_ionisation_energy_eV": 4.94, "bare_electron_affinity_eV": 4.38}, "film": {"formula": "Ti5Si3", "space_group": "P6_3/mcm", "lattice_lengths_A": [7.44, 7.44, 5.104], "face": "(10-10)", "cells_in_the_ending": 1, "outer_planes_before_relaxing": "Ti₂, Ti₂ at 0.5 Å, Si₂ at 0.9 Å, Si₂ at 2.3 Å", "on_the_relaxed_bare_face": "each element's outermost atom lies at a depth of 0.0 Å for Ti and 0.8 Å for Si", "note": "The lattice lengths are the unstrained crystal's, and the bare levels the strained film's.", "bare_work_function_eV": 3.93}, "fit": "2 cells of Ti₅Si₃(10-10) on 3 of InGaAs₂(100), with [1-210] along [011], in 73.4 Å² and 136 atoms; the film is strained by −0.2% and −3.1% in the plane and +1.4% along its normal", "values": {"electron_barrier_eV": 0.06, "hole_barrier_eV": 0.5, "work_of_separation_J_per_m2": 2.61, "shortest_distance_across_A": 2.52, "interface_dipole_eV": -0.51}, "standard_errors": {"electron_barrier_eV": 0.2, "hole_barrier_eV": 0.2, "interface_dipole_eV": 0.24, "shortest_distance_across_A": 0.01}, "definitions": {"electron_barrier_eV": "The substrate's conduction edge less the Fermi level.", "hole_barrier_eV": "The Fermi level less the substrate's valence edge.", "work_of_separation_J_per_m2": "The energy to part the interface into two relaxed slabs, with the film still strained.", "shortest_distance_across_A": "The shortest distance between an atom of the substrate and one of the film.", "interface_dipole_eV": "How far joining raises the film's levels against the substrate's, from where a common vacuum level puts them.", "standard_errors": "Rough allowances for tied endings, a field in a slab, charge in r²SCAN's bands or a semimetal's gap on the k-mesh. They aren't statistical, and leave out the method's own error."}, "search": ["the learned potential PET-MAD, with D3's dispersion, relaxed 48 placings of 6 pairs of endings, and has a work of separation of 2.45 J/m² for this one", "InGaAs₂ ends, before relaxing and in one cell of its face, in InAs, GaAs at 2.1 Å", "Ti₅Si₃ ends, before relaxing and in one cell of its face, in Ti₂, Ti₂ at 0.5 Å, Si₂ at 0.9 Å, Si₂ at 2.3 Å", "InGaAs₂'s indices are on its ordered cell's axes, and its (100) is the (110) face of its parent zincblende"], "other_endings": ["in the same DFT with InGaAs₂ ending in GaAs, InAs at 2.1 Å, which ranks 0.01 J/m² behind: electron barrier 0.08 eV, hole barrier 0.47 eV, dipole −0.78 eV and work of separation 2.60 J/m², with a bare ionisation energy of 5.18 eV for InGaAs₂ and Ti–As nearest across (its joined cell's furthest atom, of Ga, moved 1.04 Å; less sure, for charge in r²SCAN's own bands)", "in the same DFT with InGaAs₂ ending in GaAs, InAs at 2.1 Å and Ti₅Si₃ ending in Si₂, Ti₂ at 0.4 Å, Ti₂ at 0.9 Å, Ti₂Si₂ at 2.5 Å, which ranks 0.89 J/m² behind: electron barrier −0.34 eV, hole barrier 0.90 eV, dipole +0.37 eV and work of separation 1.66 J/m², with a bare ionisation energy of 5.18 eV for InGaAs₂, a bare work function of 4.64 eV for Ti₅Si₃ and Si–As nearest across (its joined cell's furthest atom, of Ga, moved 0.97 Å; less sure, for charge in r²SCAN's own bands and a negative barrier)", "another pair of endings ties with the first, in this ranking or in the potential's alone, so its values could have come first"], "bonding": "shortest distance across 2.52 Å (Ti–As, the film's atom first); contacts within 1.17 times their covalent radii and 0.7 Å of both atoms' shortest: Ti–As 10.9 per nm² at 2.52–2.77 Å, Ti–In 10.9 per nm² at 2.72–3.23 Å, Si–In 1.4 per nm² at 2.79 Å", "structure": {"cell_A": [[4.129, 5.929, 0.0], [-8.257, 5.929, 0.0], [0.0, 0.0, 50.4]], "symbols": "Ga As In As Ga As In As Ga As In As Ga As In As Ga As In As Ga As In As Ga As In As Ga As In As Ga As In As Ga As In As Ga As In As Ga As In As Ga As In As Ga As In As Ga As In As Ga As In As Ga As In As Ga As In As Ti Ti Si Si Ti Ti Ti Ti Si Si Si Si Ti Ti Ti Ti Ti Ti Si Si Ti Ti Ti Ti Si Si Si Si Ti Ti Ti Ti Ti Ti Si Si Ti Ti Ti Ti Si Si Si Si Ti Ti Ti Ti Ti Ti Si Si Ti Ti Ti Ti Si Si Si Si Ti Ti Ti Ti", "substrate_atoms": 72, "positions_from_the_learned_potential_A": [[-2.07, 8.5, 7.76], [-4.13, 7.4, 6.99], [-4.13, 5.96, 9.23], [-2.07, 10.27, 9.42], [-2.06, 8.87, 11.47], [-4.13, 7.49, 11.4], [-4.13, 5.93, 13.5], [-2.06, 10.26, 13.5], [-2.06, 8.89, 15.57], [-4.13, 7.53, 15.57], [-4.13, 5.93, 17.63], [-2.06, 10.26, 17.63], [-2.06, 8.89, 19.69], [-4.13, 7.53, 19.69], [-4.13, 5.93, 21.76], [-2.06, 10.26, 21.76], [-2.06, 8.89, 23.82], [-4.13, 7.53, 23.82], [-4.11, 5.93, 25.88], [-2.08, 10.3, 25.88], [-2.06, 8.96, 27.93], [-4.1, 7.53, 27.95], [-3.91, 6.32, 30.29], [-1.88, 10.04, 30.19], [-6.2, 8.5, 7.76], [-0.0, 1.47, 6.99], [0.0, 0.03, 9.23], [2.06, 4.35, 9.42], [-6.19, 8.87, 11.47], [0.0, 1.56, 11.4], [0.0, 0.0, 13.5], [2.06, 4.33, 13.5], [2.06, 2.96, 15.57], [0.0, 1.6, 15.57], [0.0, 0.0, 17.63], [2.06, 4.33, 17.63], [2.06, 2.96, 19.69], [0.0, 1.6, 19.69], [0.0, 0.0, 21.76], [2.06, 4.33, 21.76], [2.06, 2.96, 23.82], [0.0, 1.6, 23.82], [-0.02, 0.02, 25.89], [2.08, 4.32, 25.89], [-6.21, 8.86, 27.92], [-0.01, 1.57, 28.0], [0.02, 0.11, 30.19], [2.23, 4.1, 30.04], [-2.07, 2.57, 7.76], [-0.0, 7.4, 6.99], [0.0, 5.96, 9.23], [-2.07, 4.35, 9.42], [-2.06, 2.94, 11.47], [0.0, 7.49, 11.4], [-0.0, 5.93, 13.5], [-2.06, 4.33, 13.5], [-2.06, 2.96, 15.57], [0.0, 7.53, 15.57], [-0.0, 5.93, 17.63], [-2.06, 4.33, 17.63], [-2.06, 2.96, 19.69], [0.0, 7.53, 19.69], [-0.0, 5.93, 21.76], [-2.06, 4.33, 21.76], [-2.06, 2.96, 23.82], [0.0, 7.53, 23.82], [0.0, 5.88, 25.83], [-2.06, 4.32, 25.91], [-2.07, 2.95, 27.96], [-0.02, 7.57, 27.81], [-0.1, 6.39, 30.07], [-2.31, 3.9, 30.24], [-4.14, 10.54, 43.24], [-4.16, 6.23, 43.25], [-6.92, 6.85, 43.41], [-5.5, 4.0, 43.4], [-5.72, 8.37, 41.77], [-2.57, 8.4, 41.77], [-4.15, 3.94, 41.18], [-6.21, 5.42, 41.27], [-3.92, 6.51, 40.8], [-4.37, 10.26, 40.8], [-6.43, 7.31, 39.42], [-1.86, 9.46, 39.42], [-2.08, 6.91, 39.0], [-4.15, 8.39, 39.0], [-4.66, 5.45, 38.51], [-3.64, 11.33, 38.51], [-6.25, 7.59, 36.89], [-2.02, 9.19, 36.85], [-4.75, 9.75, 36.87], [-3.53, 7.03, 36.88], [-3.63, 11.35, 35.29], [-4.65, 5.41, 35.32], [-2.08, 6.9, 34.71], [-4.12, 8.39, 34.74], [-1.82, 9.48, 34.26], [-6.35, 7.28, 34.35], [-4.32, 10.26, 32.99], [-3.96, 6.45, 33.02], [-4.16, 3.92, 32.29], [-6.24, 5.46, 32.37], [-2.58, 8.4, 32.07], [-5.74, 8.36, 32.06], [-0.01, 7.58, 43.24], [-0.03, 3.27, 43.25], [-2.79, 3.88, 43.41], [-1.37, 1.04, 43.4], [-1.59, 5.41, 41.77], [1.56, 5.44, 41.77], [-0.02, 0.97, 41.18], [-2.08, 2.46, 41.27], [0.21, 3.54, 40.8], [-0.24, 7.3, 40.8], [-2.3, 4.35, 39.42], [2.26, 6.5, 39.42], [2.05, 3.94, 39.0], [-0.02, 5.42, 39.0], [-0.53, 2.49, 38.51], [0.49, 8.36, 38.51], [-2.14, 4.61, 36.85], [2.09, 6.23, 36.89], [-0.63, 6.78, 36.87], [0.59, 4.06, 36.87], [0.47, 8.38, 35.29], [-0.53, 2.47, 35.28], [2.05, 3.93, 34.7], [-0.04, 5.42, 34.72], [2.21, 6.53, 34.36], [-2.36, 4.31, 34.29], [-0.23, 7.35, 32.93], [0.18, 3.55, 32.93], [-0.01, 1.0, 32.81], [-2.07, 2.43, 32.39], [1.64, 5.43, 32.08], [-1.63, 5.39, 32.12]], "relaxed_positions_A": [[-2.07, 8.5, 7.76], [-4.13, 7.4, 6.99], [-4.13, 5.96, 9.23], [-2.07, 10.27, 9.42], [-2.06, 8.87, 11.47], [-4.13, 7.49, 11.4], [-4.13, 5.93, 13.5], [-2.06, 10.26, 13.5], [-2.06, 8.89, 15.57], [-4.13, 7.53, 15.57], [-4.13, 5.93, 17.63], [-2.06, 10.26, 17.63], [-2.06, 8.89, 19.69], [-4.13, 7.53, 19.69], [-4.13, 5.93, 21.76], [-2.06, 10.26, 21.76], [-2.06, 8.89, 23.82], [-4.13, 7.53, 23.82], [-4.11, 5.93, 25.88], [-2.08, 10.3, 25.87], [-2.06, 8.96, 27.94], [-4.11, 7.53, 27.94], [-3.75, 6.33, 30.24], [-1.83, 10.04, 30.21], [-6.2, 8.5, 7.76], [-0.0, 1.47, 6.99], [0.0, 0.03, 9.23], [2.06, 4.35, 9.42], [-6.19, 8.87, 11.47], [0.0, 1.56, 11.4], [0.0, 0.0, 13.5], [2.06, 4.33, 13.5], [2.06, 2.96, 15.57], [0.0, 1.6, 15.57], [0.0, 0.0, 17.63], [2.06, 4.33, 17.63], [2.06, 2.96, 19.69], [0.0, 1.6, 19.69], [0.0, 0.0, 21.76], [2.06, 4.33, 21.76], [2.06, 2.96, 23.82], [0.0, 1.6, 23.82], [-0.02, 0.02, 25.9], [2.08, 4.31, 25.88], [-6.21, 8.87, 27.94], [-0.02, 1.6, 27.97], [-0.02, 0.25, 30.21], [2.33, 4.08, 30.06], [-2.07, 2.57, 7.76], [-0.0, 7.4, 6.99], [0.0, 5.96, 9.23], [-2.07, 4.35, 9.42], [-2.06, 2.94, 11.47], [0.0, 7.49, 11.4], [0.0, 5.93, 13.5], [-2.06, 4.33, 13.5], [-2.06, 2.96, 15.57], [0.0, 7.53, 15.57], [0.0, 5.93, 17.63], [-2.06, 4.33, 17.63], [-2.06, 2.96, 19.69], [0.0, 7.53, 19.69], [0.0, 5.93, 21.76], [-2.06, 4.33, 21.76], [-2.06, 2.96, 23.82], [0.0, 7.53, 23.82], [0.01, 5.88, 25.84], [-2.07, 4.32, 25.88], [-2.09, 2.97, 27.95], [-0.02, 7.58, 27.81], [-0.08, 6.44, 30.09], [-2.34, 3.86, 30.26], [-4.14, 10.54, 43.29], [-4.16, 6.23, 43.29], [-6.93, 6.84, 43.45], [-5.51, 3.99, 43.45], [-5.73, 8.36, 41.81], [-2.57, 8.4, 41.81], [-4.15, 3.93, 41.22], [-6.21, 5.42, 41.32], [-3.93, 6.5, 40.84], [-4.37, 10.26, 40.84], [-6.43, 7.31, 39.46], [-1.87, 9.45, 39.47], [-2.09, 6.9, 39.05], [-4.15, 8.38, 39.04], [-4.66, 5.44, 38.55], [-3.64, 11.32, 38.55], [-6.24, 7.58, 36.91], [-2.04, 9.18, 36.88], [-4.76, 9.75, 36.91], [-3.52, 7.0, 36.91], [-3.65, 11.35, 35.32], [-4.66, 5.4, 35.35], [-2.1, 6.89, 34.7], [-4.13, 8.37, 34.78], [-1.86, 9.5, 34.29], [-6.36, 7.26, 34.37], [-4.29, 10.23, 33.0], [-3.99, 6.44, 33.03], [-4.16, 3.9, 32.31], [-6.26, 5.45, 32.36], [-2.56, 8.38, 32.09], [-5.76, 8.38, 32.09], [-0.01, 7.57, 43.29], [-0.03, 3.26, 43.29], [-2.8, 3.88, 43.45], [-1.38, 1.03, 43.45], [-1.6, 5.4, 41.81], [1.56, 5.43, 41.81], [-0.02, 0.97, 41.22], [-2.09, 2.45, 41.32], [0.2, 3.54, 40.84], [-0.25, 7.29, 40.84], [-2.31, 4.34, 39.46], [2.26, 6.49, 39.47], [2.04, 3.93, 39.05], [-0.02, 5.41, 39.04], [-0.53, 2.48, 38.55], [0.49, 8.35, 38.55], [-2.13, 4.61, 36.89], [2.06, 6.21, 36.92], [-0.65, 6.79, 36.9], [0.58, 4.04, 36.9], [0.47, 8.39, 35.32], [-0.54, 2.45, 35.32], [2.04, 3.93, 34.72], [-0.06, 5.42, 34.76], [2.19, 6.53, 34.39], [-2.35, 4.31, 34.3], [-0.21, 7.34, 32.98], [0.17, 3.54, 32.97], [-0.02, 0.99, 32.83], [-2.06, 2.42, 32.4], [1.63, 5.42, 32.12], [-1.61, 5.4, 32.13]], "largest_force_eV_per_A": 0.061}, "notes_on_the_results": {"warnings": ["The Fermi level has reached r²SCAN's own conduction band, whose carriers hold it back, so the barriers are less sure. The edges are read just behind the relaxed atoms."]}, "run_times": ["structure search with the learned potential PET-MAD and D3 (136 atoms): 501 s on 16 vCPUs (AMD EPYC).", "r²SCAN+rVV10 potentials and edges of a bulk crystal in our DFT code (4 atoms): 6 s on 16 vCPUs (AMD EPYC).", "HSE06 band edges of a bulk crystal in our DFT code (4 atoms): 7 s on 16 vCPUs (AMD EPYC).", "r²SCAN+rVV10 relaxation of a slab in our DFT code, 7 runs (64 to 136 atoms): 62 to 279 s each on 16 vCPUs (AMD EPYC).", "r²SCAN+rVV10 single point of a slab in our DFT code, 3 runs (136 atoms): 250 to 308 s each on 60 vCPUs (AMD EPYC).", "r²SCAN+rVV10 single point of a slab in our DFT code, 4 runs (64 to 72 atoms): 58 to 189 s each on 16 vCPUs (AMD EPYC)."]}